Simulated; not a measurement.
{"material": "Fm-3m Mg₂Ge(110) on F-43m ScPdSb(110)", "family": "junctions of semiconductors and insulators", "design": {"substrate": "ScPdSb", "film": "Mg2Ge", "fit": 1}, "method": "One abrupt interface between two stoichiometric slabs in vacuum, at 0 K, with the film strained to the substrate. Indices are on the axes of each space group's standard setting. Each crystal was relaxed beforehand in r²SCAN+rVV10 in VASP. The learned potential PET-MAD ranked its faces and endings, and with D3 chose the arrangement, and but for magnetic metals and some other magnets set the film's thinning and inner displacements and each slab's far face, which DFT holds as they are. r²SCAN+rVV10 in our DFT code (PAW, 480 eV, dipole correction) relaxed up to 6 Å on each side of the interface, and the same atoms of each slab alone, for up to three pairs of endings. The values are those of the pair with the highest work of separation less the cost of its two cuts, which is the potential's less what the bare slabs gain in DFT. Band edges are those of the unstrained bulk crystals in HSE06, plus any spin–orbit shift from r²SCAN in VASP, lined up by the atoms' potentials in each slab's middle, and followed to the interface along any field there.", "check_against_measurements": {"summary": "The valence offsets were compared with published measurements on 103 pairs, whatever face was measured, and the conduction offsets on 40, many of them derived from measured gaps. They were 0.91 and 0.93 eV off (root mean square). Half of the valence offsets were within 0.38 eV, but 19 missed by over 1 eV, and the worst by 3.9 eV. Sorted afterwards, those with a face that is said to be made neutral by a partly filled plane, or with a warning of a field, did no better than predicting no change, and those with a gap of over 6 eV were about 1.2 eV off. The work and the dipole are unchecked. About a fifth of the library was added after this comparison: most of its magnets, ordered alloys and semimetals, every crystal of over 24 atoms, and those with Pr, Nd or a noble gas.", "properties": {"valence offset": {"bar": "missed, with a mean error in a change of 0.92 eV, against a bar of 0.35 and 1.76 for predicting no change", "least_change_taken_as_resolved": "0.95 eV"}, "conduction offset": {"bar": "missed, with a mean error in a change of 0.70 eV, against a bar of 0.35 and 1.42 for predicting no change", "least_change_taken_as_resolved": "0.95 eV"}}}, "known_limit": "Our DFT code often warns that a k-mesh, which is shifted off Γ, lacks the crystal's symmetry. For 107 bulk crystals with that warning, the HSE06 gaps were within 0.1 eV of VASP's. Its effect on the slabs is untested.", "warnings": ["Nothing tests how far the two crystals would react in time, or whether this interface could be grown. Other faces, endings or oxygen contents can give very different values."], "caution": "Some of these results are doubtful; see the notes after them.", "substrate": {"formula": "ScPdSb", "space_group": "F-43m", "lattice_lengths_A": [6.328, 6.328, 6.328], "face": "(110)", "cells_in_the_ending": 1, "outer_planes_before_relaxing": "ScPdSb, ScPdSb at 2.2 Å", "on_the_relaxed_bare_face": "each element's outermost atom lies at a depth of 0.0 Å for Sb, 0.3 Å for Sc and 0.3 Å for Pd", "hse06_gap_eV": 0.4, "r2scan_rvv10_gap_without_spin_orbit_coupling_eV": 0.33, "spin_orbit_coupling_included": true, "bare_ionisation_energy_eV": 3.99, "bare_electron_affinity_eV": 3.59}, "film": {"formula": "Mg2Ge", "space_group": "Fm-3m", "lattice_lengths_A": [6.343, 6.343, 6.343], "face": "(110)", "cells_in_the_ending": 1, "outer_planes_before_relaxing": "Mg₂Ge, Mg₂Ge at 2.2 Å", "on_the_relaxed_bare_face": "each element's outermost atom lies at a depth of 0.0 Å for Ge and 0.1 Å for Mg", "note": "The lattice lengths are the unstrained crystal's, and the bare levels the strained film's.", "hse06_gap_eV": 0.42, "r2scan_rvv10_gap_without_spin_orbit_coupling_eV": 0.39, "spin_orbit_coupling_included": true, "bare_ionisation_energy_eV": 4.12, "bare_electron_affinity_eV": 3.69}, "fit": "1 cell of Mg₂Ge(110) on 1 of ScPdSb(110), with [1-10] along [1-10], in 28.3 Å² and 60 atoms; the film is strained by −0.2% and −0.2% in the plane and +0.2% along its normal", "values": {"valence_offset_eV": -0.53, "conduction_offset_eV": -0.51, "work_of_separation_J_per_m2": 1.91, "shortest_distance_across_A": 2.71, "interface_dipole_eV": -0.41, "alignment": "a broken gap (type III), with the lower conduction edge in Mg₂Ge and the higher valence edge in ScPdSb"}, "standard_errors": {"valence_offset_eV": 0.2, "conduction_offset_eV": 0.2, "interface_dipole_eV": 0.2}, "definitions": {"valence_offset_eV": "The film's valence edge less the substrate's.", "conduction_offset_eV": "The film's conduction edge less the substrate's.", "work_of_separation_J_per_m2": "The energy to part the interface into two relaxed slabs, with the film still strained.", "shortest_distance_across_A": "The shortest distance between an atom of the substrate and one of the film.", "interface_dipole_eV": "How far joining raises the film's levels against the substrate's, from where a common vacuum level puts them.", "standard_errors": "Rough allowances for tied endings, a field in a slab, charge in r²SCAN's bands or a semimetal's gap on the k-mesh. They aren't statistical, and leave out the method's own error."}, "search": ["the learned potential PET-MAD, with D3's dispersion, relaxed 32 placings, and has a work of separation of 2.05 J/m² for this one", "ScPdSb ends, before relaxing and in one cell of its face, in ScPdSb, ScPdSb at 2.2 Å", "Mg₂Ge ends, before relaxing and in one cell of its face, in Mg₂Ge, Mg₂Ge at 2.2 Å"], "other_endings": [], "bonding": "shortest distance across 2.71 Å (Ge–Pd, the film's atom first); contacts within 1.17 times their covalent radii and 0.7 Å of both atoms' shortest: Ge–Pd 3.5 per nm² at 2.71 Å, Mg–Pd 3.5 per nm² at 2.88 Å, Mg–Sb 7.1 per nm² at 2.90–2.94 Å, Ge–Sc 3.5 per nm² at 2.91 Å, Mg–Sc 7.1 per nm² at 3.03–3.06 Å", "structure": {"cell_A": [[4.475, 0.0, 0.0], [0.0, 6.328, 0.0], [0.0, 0.0, 56.0]], "symbols": "Sc Pd Sb Sc Pd Sb Sc Pd Sb Sc Pd Sb Sc Pd Sb Sc Pd Sb Sc Pd Sb Sc Pd Sb Sc Pd Sb Sc Pd Sb Mg Mg Ge Mg Mg Ge Mg Mg Ge Mg Mg Ge Mg Mg Ge Mg Mg Ge Mg Mg Ge Mg Mg Ge Mg Mg Ge Mg Mg Ge", "substrate_atoms": 30, "positions_from_the_learned_potential_A": [[2.24, 3.11, 6.88], [0.01, 1.5, 6.86], [2.25, 6.23, 6.6], [0.0, 6.32, 8.96], [2.24, 4.74, 9.02], [0.0, 3.17, 8.98], [2.24, 3.16, 11.23], [0.0, 1.58, 11.23], [2.24, 0.0, 11.23], [0.0, 0.0, 13.46], [2.24, 4.75, 13.46], [0.0, 3.16, 13.46], [2.24, 3.16, 15.7], [0.0, 1.58, 15.7], [2.24, 0.0, 15.7], [0.0, 0.0, 17.94], [2.24, 4.75, 17.94], [0.0, 3.16, 17.94], [2.24, 3.16, 20.17], [0.0, 1.58, 20.17], [2.24, 0.0, 20.17], [4.47, 6.32, 22.39], [2.23, 4.75, 22.41], [4.47, 3.18, 22.39], [2.23, 3.18, 24.66], [4.47, 1.58, 24.57], [2.23, 6.31, 24.64], [0.02, 6.32, 26.74], [2.26, 4.75, 26.98], [4.46, 3.12, 26.84], [1.79, 1.64, 49.31], [1.79, 4.56, 49.31], [4.03, 3.1, 49.4], [4.03, 4.66, 47.15], [4.03, 1.55, 47.15], [1.79, 6.27, 47.18], [1.79, 1.52, 44.88], [1.79, 4.68, 44.88], [4.03, 3.1, 44.88], [4.03, 4.68, 42.63], [4.03, 1.52, 42.63], [1.79, 6.27, 42.63], [1.79, 1.52, 40.39], [1.79, 4.68, 40.39], [4.03, 3.1, 40.39], [4.03, 4.68, 38.14], [4.03, 1.52, 38.14], [1.79, 6.27, 38.14], [1.79, 1.52, 35.89], [1.79, 4.68, 35.89], [4.03, 3.1, 35.89], [4.03, 4.69, 33.67], [4.03, 1.51, 33.67], [1.79, 6.27, 33.65], [1.81, 1.52, 31.41], [1.79, 4.72, 31.39], [4.04, 3.11, 31.45], [4.01, 4.69, 29.27], [4.03, 1.59, 29.26], [1.79, 6.3, 29.08]], "relaxed_positions_A": [[2.24, 3.11, 6.88], [0.01, 1.5, 6.86], [2.25, 6.23, 6.6], [0.0, 6.32, 8.96], [2.24, 4.74, 9.02], [0.0, 3.17, 8.98], [2.24, 3.16, 11.23], [0.0, 1.58, 11.23], [2.24, 0.0, 11.23], [0.0, 0.0, 13.46], [2.24, 4.75, 13.46], [0.0, 3.16, 13.46], [2.24, 3.16, 15.7], [0.0, 1.58, 15.7], [2.24, 0.0, 15.7], [0.0, 0.0, 17.94], [2.24, 4.75, 17.94], [0.0, 3.16, 17.94], [2.24, 3.16, 20.17], [0.0, 1.58, 20.17], [2.24, 0.0, 20.17], [4.48, 6.32, 22.39], [2.24, 4.75, 22.42], [4.48, 3.18, 22.4], [2.25, 3.19, 24.68], [4.49, 1.57, 24.57], [2.26, 6.33, 24.64], [0.06, 6.32, 26.76], [2.31, 4.79, 26.94], [4.5, 3.1, 26.87], [1.78, 1.64, 49.38], [1.78, 4.55, 49.38], [4.02, 3.1, 49.47], [4.02, 4.65, 47.22], [4.01, 1.54, 47.22], [1.78, 6.26, 47.25], [1.78, 1.52, 44.95], [1.78, 4.68, 44.95], [4.01, 3.1, 44.95], [4.01, 4.68, 42.71], [4.01, 1.52, 42.71], [1.78, 6.26, 42.71], [1.78, 1.52, 40.46], [1.78, 4.68, 40.46], [4.01, 3.1, 40.46], [4.01, 4.68, 38.21], [4.01, 1.52, 38.21], [1.78, 6.26, 38.21], [1.78, 1.52, 35.96], [1.78, 4.68, 35.96], [4.01, 3.1, 35.96], [4.01, 4.69, 33.72], [4.01, 1.51, 33.72], [1.78, 6.26, 33.71], [1.78, 1.5, 31.45], [1.76, 4.7, 31.44], [4.01, 3.1, 31.49], [3.97, 4.68, 29.28], [3.97, 1.58, 29.28], [1.75, 6.29, 29.13]], "largest_force_eV_per_A": 0.016}, "notes_on_the_results": {"warnings": ["In r²SCAN's narrower gaps the two crystals' bands overlap, so charge that passes between them may make the offsets too small."]}, "run_times": ["structure search with the learned potential PET-MAD and D3 (60 atoms): 104 s on 16 vCPUs (AMD EPYC).", "r²SCAN+rVV10 potentials and edges of a bulk crystal in our DFT code, 2 runs (3 atoms): 4 to 10 s each on 16 vCPUs (AMD EPYC, Intel Xeon).", "HSE06 band edges of a bulk crystal in our DFT code, 2 runs (3 atoms): 9 s each on 16 vCPUs (AMD EPYC).", "r²SCAN+rVV10 relaxation of a slab in our DFT code, 3 runs (30 to 60 atoms): 61 to 302 s each on 16 vCPUs (Intel Xeon).", "r²SCAN+rVV10 single point of a slab in our DFT code, 3 runs (30 to 60 atoms): 24 to 288 s each on 16 vCPUs (Intel Xeon)."]}